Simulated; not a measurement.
{"title": "Mg (adatom) + In (top layer) → Mg (top layer) + In (adatom), on InAs(110)", "sort": "incorporation of an adatom", "process": "epitaxy on InAs from the vapour, or its doping, pretreatment or contamination", "equation": "Mg (adatom) + In (top layer) → Mg (top layer) + In (adatom)", "surface": "InAs(110): unreconstructed, and the face of cleavage rather than the usual one of growth. It is clean.", "series": [{"series": "incorporation of an adatom, as the dopant changes (its sublattice: cation sites; crystal: InAs; face: (110); cover: none)", "what_changes": "the dopant", "here": "Mg"}, {"series": "incorporation of an adatom, as the crystal changes (dopant: Mg; its sublattice: cation sites; face: (110); cover: none)", "what_changes": "the crystal", "here": "InAs"}], "method": {"slab": "The slab has 5 atomic layers, and was built at the bulk's r²SCAN+rVV10 lattice constants. Its lowest layer is held, as is the underside's ending of H. The top's reconstruction and cover were chosen, and weren't tested against others. For this record DFT relaxed all but the 24 held atoms of the slab's 73 (In₃₀MgAs₃₀H₁₂), in a periodic cell of 12.90 by 12.17 Å at 90° (1.57 nm²) that is 22.5 Å high.", "dft": "Plane-wave PAW DFT in our DFT code, with a cutoff of 510 eV (around which the plane waves fade out), a 2×2 mesh of k-points shifted from Γ by 0.5 and 0.5 of a step, Gaussian smearing of 0.02 eV and a dipole correction. Structures were converged on r²SCAN+rVV10's own forces, to 0.03 eV/Å unless a doubt says otherwise, by our optimiser, in which a learned potential only chooses the next point. Each energy is then a single point with a search for lower electronic states, magnetic ones included. The values in HSE06-D3(BJ), rev-vdW-DF2, RPBE and ωB97M-V are such single points on r²SCAN+rVV10's structures, and not those methods' own minima or saddles. RPBE has no dispersion term, so can put a state that dispersion binds, as it does a large adsorbed molecule, far too high.", "search": "Where a state's sites or forms were searched, that was done with the potential PET-MAD (PET-MAD-S 1.6, learned from r²SCAN without spin), with D3(BJ) added. DFT relaxed the lowest few, and its lowest is given, passing over any that were seen to have split or swapped atoms. A lower form may exist."}, "known_errors": ["This sort of energy hasn't been checked against measurements.", "On our structures, mostly of non-metals, VASP's single points repeated 133 of r²SCAN+rVV10's barriers to 0.008 eV on average (1% of their mean size), and 159 reaction energies to 0.012 eV (1%). A finer k-mesh moved such values by under 0.01 eV on average (under 1%), and by 0.17 eV at most.", "Energies are electronic ones, extrapolated to no smearing, with no zero-point, thermal or entropy terms and no spin–orbit coupling. They hold for this slab and coverage, and the slab's size wasn't varied for this case."], "doubts": ["Some of these results are doubtful; see the notes after them."], "values": [{"quantity": "incorporation energy", "definition": "The change in energy as an adatom of Mg and one In atom of the top layer swap roles, which is negative where that is favoured. Each adatom is in the lowest place that was found near the site, other than those in which it enters the lattice, which can be lower. No path between the two was calculated.", "eV": {"r²SCAN+rVV10": -0.71, "HSE06-D3(BJ)": -0.76, "rev-vdW-DF2": -0.65, "RPBE": -0.49, "ωB97M-V": -0.8}, "agreement": "The slab's 4 methods with dispersion agree on the sign, and span 0.15 eV, or 21% of r²SCAN+rVV10's value. RPBE, without dispersion, has the same sign as r²SCAN+rVV10."}], "states": {"about": "All of these are r²SCAN+rVV10's, unless a key names another method. An atom's number is its place in the cell, and a bonded neighbour is any atom within about 1.3 times the sum of the covalent radii, which at a saddle can be a mere contact. A slab's gap and edges are those of the whole thin slab at its k-points, surface states and underside included, so they aren't the material's own. Those points omit Γ, so they can overstate even the slab's gap, and serve only to compare states. The dipole is the whole cell's, and is positive where its positive end is on top.", "each": [{"state": "Mg as an adatom", "formula": "In₃₀MgAs₃₀H₁₂", "forms_relaxed_by_dft": 1, "bonded_neighbours_Å": {"Mg73": "As5 2.51, As11 2.58, As21 2.93, In23 3.11", "In8": "As5 2.61, As4 2.65, As20 2.69"}, "bader_charges_e": {"Mg73": 1.55, "In8": 0.71}, "gap_eV": {"r²SCAN+rVV10": 1.4, "HSE06-D3(BJ)": 1.72}, "band_edges_from_the_vacuum_eV": {"r²SCAN+rVV10": {"highest_filled": -5.18, "lowest_empty": -3.78}, "HSE06-D3(BJ)": {"highest_filled": -5.31, "lowest_empty": -3.59}}, "dipole_e_Å": 0.11, "positions_Å": "As4 2.10 4.30 16.33; As5 6.33 5.84 17.64; In8 4.26 5.81 16.03; As11 6.49 10.47 15.99; As20 4.30 7.45 13.90; As21 8.47 7.39 14.06; In23 6.42 9.05 13.64; Mg73 6.98 7.99 16.51"}, {"state": "Mg in the top layer, and the In atom that it displaced as an adatom nearby", "formula": "In₃₀MgAs₃₀H₁₂", "forms_relaxed_by_dft": 4, "bonded_neighbours_Å": {"In73": "As4 2.82, As6 2.97, In1 3.05", "Mg8": "As5 2.58, As20 2.59, As4 2.67"}, "bader_charges_e": {"In73": 0.49, "Mg8": 1.55}, "gap_eV": {"r²SCAN+rVV10": 1.56, "HSE06-D3(BJ)": 1.87}, "band_edges_from_the_vacuum_eV": {"r²SCAN+rVV10": {"highest_filled": -5.12, "lowest_empty": -3.55}, "HSE06-D3(BJ)": {"highest_filled": -5.24, "lowest_empty": -3.37}}, "dipole_e_Å": 0.31, "positions_Å": "In1 -0.01 -0.42 15.72; As4 2.02 4.27 16.19; As5 6.45 4.10 16.37; As6 -2.06 4.29 16.17; Mg8 4.36 5.46 15.71; As20 4.28 7.42 14.02; In73 0.07 2.37 16.94"}]}, "notes_on_the_results": {"doubts": ["As DFT relaxed the state “Mg as an adatom”, As5–In17 and As20–Mg73 parted.", "The slab is bonded otherwise in the state “Mg in the top layer, and the In atom that it displaced as an adatom nearby” than in “Mg as an adatom” (As5–In17 formed), so the energy between them includes that rebuilding."]}, "run_times": ["relaxations with the learned potential PET-MAD and D3(BJ), 2 runs (73 atoms): 107 to 127 s each on 8 vCPUs (AMD EPYC).", "r²SCAN+rVV10 relaxation in our DFT code, with the learned potential PET-MAD choosing the steps, 5 runs (73 atoms): 54 to 448 s each on 16 vCPUs (AMD EPYC).", "r²SCAN+rVV10 single point in our DFT code, with a search for lower electronic states, 5 runs (73 atoms): 166 to 211 s each on 16 vCPUs (AMD EPYC, Intel Xeon, Intel Xeon 6975P-C).", "rev-vdW-DF2 single point in our DFT code, with a search for lower electronic states, 2 runs (73 atoms): 89 to 121 s each on 16 vCPUs (AMD EPYC, Intel Xeon).", "RPBE single point in our DFT code, with a search for lower electronic states, 2 runs (73 atoms): 68 to 102 s each on 16 vCPUs (AMD EPYC, Intel Xeon).", "HSE06-D3(BJ) single point in our DFT code, with a search for lower electronic states, 2 runs (73 atoms): 26 to 32 s each on one H100.", "ωB97M-V single point in our DFT code, with a search for lower electronic states, 2 runs (73 atoms): 62 to 65 s each on one H100."]}